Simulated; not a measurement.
{"series": "Paramagnetic pairs with an interstitial H in cubic BN, at the charge -1", "what_changes": "its partner (a small v is a vacancy)", "about": "These values are gathered from the members' own records, and the series may have further members that aren't given here. A pair of members is compared in the methods that have both. The methods disagree on it if two put it in opposite orders, each by more than any stated margin, and it's otherwise too close to tell if one is within that margin. Signs are counted likewise. A percentage is null where the mean size is within the margin. Agreement between methods doesn't show that they're right.", "quantities": [{"quantity": "the principal hyperfine coupling of ¹¹B, for the shell and along the axis where it's largest in HSE06, in MHz", "methods_and_checks": ["These are calculated by DFT in VASP, in HSE06, a dielectric-dependent PBE0, r²SCAN and PBEsol, all at HSE06's static structure, with no spin–orbit coupling. Even in the hybrids, a small isotropic part can be off by tens of per cent or more for that reason, as each record's tests on radicals show. Each cell has one k-point. For the same spin density a coupling goes as 1/S. Against measured couplings, HSE06's median error in size was 7% for nuclei other than transition-metal guests' own, which passed our check, and 39% for those, which missed it: d³ and d⁵ ions were too small, and the d⁷ and d⁸ ions of Co, Ni and Cu too large."], "members": [{"member": "Be_B, S = 1/2", "note": "never the lowest charge", "HSE06": 6.05, "DD-PBE0": 6.33, "r²SCAN": 3.23, "PBEsol": 9.45}, {"member": "C_B, S = 1/2", "note": "never the lowest charge", "HSE06": 21.0, "DD-PBE0": 20.9, "r²SCAN": 22.6, "PBEsol": 15.6}, {"member": "C_N, S = 1/2", "note": "never the lowest charge", "HSE06": 133.0, "DD-PBE0": 132.0, "r²SCAN": 172.0, "PBEsol": 93.8}, {"member": "Mg_B, S = 1/2", "note": "never the lowest charge", "HSE06": 7.0, "DD-PBE0": 7.32, "r²SCAN": 3.62, "PBEsol": 10.8}, {"member": "v_B, S = 1/2", "HSE06": -22.3, "DD-PBE0": -21.7, "r²SCAN": -23.4, "PBEsol": -14.4}], "agreement": {"margin": 1.0, "all methods": {"on_each_member's_sign": {"agree": 5, "disagree": 0}, "on_each_pair's_order": {"agree": 9, "disagree": 0, "too_close_to_tell": 1}}, "DD-PBE0 against HSE06": {"on_each_member's_sign": {"agree": 5, "disagree": 0}, "on_each_pair's_order": {"agree": 9, "disagree": 0, "too_close_to_tell": 1}, "mean_difference": 0.02, "mean_absolute_difference_as_percent_of_the_mean_size": 1.2, "mean_absolute_difference_in_changes_between_members_as_percent_of_their_mean_size": 1.1}, "r²SCAN against HSE06": {"on_each_member's_sign": {"agree": 5, "disagree": 0}, "on_each_pair's_order": {"agree": 9, "disagree": 0, "too_close_to_tell": 1}, "mean_difference": 6.66, "mean_absolute_difference_as_percent_of_the_mean_size": 25.3, "mean_absolute_difference_in_changes_between_members_as_percent_of_their_mean_size": 27.4}, "PBEsol against HSE06": {"on_each_member's_sign": {"agree": 5, "disagree": 0}, "on_each_pair's_order": {"agree": 9, "disagree": 0, "too_close_to_tell": 1}, "mean_difference": -5.9, "mean_absolute_difference_as_percent_of_the_mean_size": 31.5, "mean_absolute_difference_in_changes_between_members_as_percent_of_their_mean_size": 31.8}}}, {"quantity": "the principal hyperfine coupling of ¹⁴N, for the shell and along the axis where it's largest in HSE06, in MHz", "methods_and_checks": ["These are calculated by DFT in VASP, in HSE06, a dielectric-dependent PBE0, r²SCAN and PBEsol, all at HSE06's static structure, with no spin–orbit coupling. Even in the hybrids, a small isotropic part can be off by tens of per cent or more for that reason, as each record's tests on radicals show. Each cell has one k-point. For the same spin density a coupling goes as 1/S. Against measured couplings, HSE06's median error in size was 7% for nuclei other than transition-metal guests' own, which passed our check, and 39% for those, which missed it: d³ and d⁵ ions were too small, and the d⁷ and d⁸ ions of Co, Ni and Cu too large."], "members": [{"member": "Be_B, S = 1/2", "note": "never the lowest charge", "HSE06": 34.3, "DD-PBE0": 34.1, "r²SCAN": 35.6, "PBEsol": 30.1}, {"member": "C_B, S = 1/2", "note": "never the lowest charge", "HSE06": 110.0, "DD-PBE0": 109.0, "r²SCAN": 110.0, "PBEsol": 92.9}, {"member": "C_N, S = 1/2", "note": "never the lowest charge", "HSE06": 45.5, "DD-PBE0": 45.1, "r²SCAN": 45.5, "PBEsol": 37.7}, {"member": "Mg_B, S = 1/2", "note": "never the lowest charge", "HSE06": 30.0, "DD-PBE0": 29.9, "r²SCAN": 31.2, "PBEsol": 27.2}, {"member": "v_B, S = 1/2", "HSE06": 115.0, "DD-PBE0": 112.0, "r²SCAN": 120.0, "PBEsol": 78.3}], "agreement": {"margin": 1.0, "all methods": {"on_each_member's_sign": {"agree": 5, "disagree": 0}, "on_each_pair's_order": {"agree": 9, "disagree": 1}}, "DD-PBE0 against HSE06": {"on_each_member's_sign": {"agree": 5, "disagree": 0}, "on_each_pair's_order": {"agree": 10, "disagree": 0}, "mean_difference": -0.94, "mean_absolute_difference_as_percent_of_the_mean_size": 1.4, "mean_absolute_difference_in_changes_between_members_as_percent_of_their_mean_size": 2.7}, "r²SCAN against HSE06": {"on_each_member's_sign": {"agree": 5, "disagree": 0}, "on_each_pair's_order": {"agree": 10, "disagree": 0}, "mean_difference": 1.5, "mean_absolute_difference_as_percent_of_the_mean_size": 2.2, "mean_absolute_difference_in_changes_between_members_as_percent_of_their_mean_size": 4.6}, "PBEsol against HSE06": {"on_each_member's_sign": {"agree": 5, "disagree": 0}, "on_each_pair's_order": {"agree": 9, "disagree": 1}, "mean_difference": -13.7, "mean_absolute_difference_as_percent_of_the_mean_size": 20.5, "mean_absolute_difference_in_changes_between_members_as_percent_of_their_mean_size": 32.8}}}]}